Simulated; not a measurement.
{"series": "Interstitials diffusing along the Σ3 (111)[1-10] symmetric tilt boundary of NiSi2 (fluorite)", "what_changes": "the moving element", "about": "These values are gathered from the members' own records, and the series may have further members that aren't given here. A pair of members is compared in the methods that have both. The methods disagree on it if two put it in opposite orders, each by more than any stated margin, and it's otherwise too close to tell if one is within that margin. Signs are counted likewise. A percentage is null where the mean size is within the margin. Agreement between methods doesn't show that they're right.", "quantities": [{"quantity": "migration barrier in the easiest direction, in eV", "methods_and_checks": ["r²SCAN forms and saddles in the DFT code, from a learned potential's search, with the other methods as single points on those structures, scaled to their own lattices. They're at 0 K, with one defect in a small periodic cell. Each migration barrier counts from the lowest state in its own cell, so a boundary that binds the mover can have a higher one than the crystal and still carry more. A migration barrier leaves out the cost of forming the defect. Antisites weren't sought beside a guest, while one of the host's own defects stands for any small group that was found with that atom less or more. Too few measurements could be compared to pass or fail our migration barriers in conducting compounds. The mean error of r²SCAN was 1.56 eV for 3 loosely measured activation energies of guests in films of TiN (205% of their size, with all of ours too high). Such measurements disagree widely, and a film may have open gaps between its grains. "], "members": [{"member": "H as an interstitial", "r²SCAN": 0.72, "PBEsol": 0.83, "RPBE": 0.57}, {"member": "B as an interstitial", "note": "For B as an interstitial, at the boundary: its route along [1-10] passes a form with an atom on another element's site, and such routes weren't sought systematically.", "r²SCAN": 1.85, "PBEsol": 1.73, "RPBE": 1.57}, {"member": "C as an interstitial", "note": "For C as an interstitial, at the boundary: its lowest form also has Si of the clean cell over 0.7 Å from any site, as when the guest pushes an atom aside or takes its place.", "r²SCAN": 0.78, "PBEsol": 0.91, "RPBE": 0.67}, {"member": "N as an interstitial", "note": "For N as an interstitial, at the boundary: its lowest form also has Si of the clean cell over 0.7 Å from any site, as when the guest pushes an atom aside or takes its place. Its routes don't pass that form, so its barriers assume equilibrium between the forms, and leaving it may take more.", "r²SCAN": 1.11, "PBEsol": 1.05, "RPBE": 1.0}, {"member": "O as an interstitial", "r²SCAN": 1.8, "PBEsol": 1.44, "RPBE": 1.66}, {"member": "F as an interstitial", "note": "For F as an interstitial, at the boundary: its lowest form also has Si of the clean cell over 0.7 Å from any site, as when the guest pushes an atom aside or takes its place. Its routes don't pass that form, so its barriers assume equilibrium between the forms, and leaving it may take more.", "r²SCAN": 1.06, "PBEsol": 0.98, "RPBE": 1.03}, {"member": "the Si interstitial", "note": "In the perfect crystal its lowest form is Si on Ni and what that has displaced, which in r²SCAN is 0.61 eV under the lowest listed one with no antisite.", "r²SCAN": 1.05, "PBEsol": 0.76, "RPBE": 0.75}, {"member": "the Ni interstitial", "r²SCAN": 0.71, "PBEsol": 0.68, "RPBE": 0.6}], "agreement": {"margin": 0.05, "all methods": {"on_each_member's_sign": {"agree": 8, "disagree": 0}, "on_each_pair's_order": {"agree": 22, "disagree": 3, "too_close_to_tell": 3}}, "PBEsol against r²SCAN": {"on_each_member's_sign": {"agree": 8, "disagree": 0}, "on_each_pair's_order": {"agree": 22, "disagree": 2, "too_close_to_tell": 4}, "mean_difference": -0.0875, "mean_absolute_difference_as_percent_of_the_mean_size": 13.0, "mean_absolute_difference_in_changes_between_members_as_percent_of_their_mean_size": 39.8}, "RPBE against r²SCAN": {"on_each_member's_sign": {"agree": 8, "disagree": 0}, "on_each_pair's_order": {"agree": 24, "disagree": 0, "too_close_to_tell": 4}, "mean_difference": -0.154, "mean_absolute_difference_as_percent_of_the_mean_size": 13.5, "mean_absolute_difference_in_changes_between_members_as_percent_of_their_mean_size": 20.1}}}, {"quantity": "segregation energy of the lowest state, in eV (negative where it's bound)", "methods_and_checks": ["r²SCAN forms and saddles in the DFT code, from a learned potential's search, with the other methods as single points on those structures, scaled to their own lattices. They're at 0 K, with one defect in a small periodic cell. Each migration barrier counts from the lowest state in its own cell, so a boundary that binds the mover can have a higher one than the crystal and still carry more. A migration barrier leaves out the cost of forming the defect. Antisites weren't sought beside a guest, while one of the host's own defects stands for any small group that was found with that atom less or more. Too few measurements could be compared to pass or fail our migration barriers in conducting compounds. The mean error of r²SCAN was 1.56 eV for 3 loosely measured activation energies of guests in films of TiN (205% of their size, with all of ours too high). Such measurements disagree widely, and a film may have open gaps between its grains. "], "members": [{"member": "H as an interstitial", "r²SCAN": -1.58, "PBEsol": -1.36, "RPBE": -1.38}, {"member": "B as an interstitial", "note": "For B as an interstitial, at the boundary: its route along [1-10] passes a form with an atom on another element's site, and such routes weren't sought systematically. For B as an interstitial, in the perfect crystal: its lowest form also has Ni of the clean cell over 0.7 Å from any site, as when the guest pushes an atom aside or takes its place. Its routes don't pass that form, so its barriers assume equilibrium between the forms, and leaving it may take more.", "r²SCAN": -3.39, "PBEsol": -3.23, "RPBE": -2.76}, {"member": "C as an interstitial", "note": "For C as an interstitial, at the boundary: its lowest form also has Si of the clean cell over 0.7 Å from any site, as when the guest pushes an atom aside or takes its place.", "r²SCAN": -1.34, "PBEsol": -1.55, "RPBE": -1.21}, {"member": "N as an interstitial", "note": "For N as an interstitial, at the boundary: its lowest form also has Si of the clean cell over 0.7 Å from any site, as when the guest pushes an atom aside or takes its place. Its routes don't pass that form, so its barriers assume equilibrium between the forms, and leaving it may take more.", "r²SCAN": -1.02, "PBEsol": -1.23, "RPBE": -0.98}, {"member": "O as an interstitial", "r²SCAN": -1.71, "PBEsol": -1.59, "RPBE": -1.7}, {"member": "F as an interstitial", "note": "For F as an interstitial, at the boundary: its lowest form also has Si of the clean cell over 0.7 Å from any site, as when the guest pushes an atom aside or takes its place. Its routes don't pass that form, so its barriers assume equilibrium between the forms, and leaving it may take more.", "r²SCAN": -2.1, "PBEsol": -1.84, "RPBE": -2.04}, {"member": "the Si interstitial", "note": "In the perfect crystal its lowest form is Si on Ni and what that has displaced, which in r²SCAN is 0.61 eV under the lowest listed one with no antisite. For the Si interstitial, in the perfect crystal: its lowest form has an atom on another element's site, and might come apart.", "r²SCAN": -3.97, "PBEsol": -3.66, "RPBE": -3.29}, {"member": "the Ni interstitial", "note": "For the Ni interstitial, in the perfect crystal: its route in any direction passes a form with an atom on another element's site, and such routes weren't sought systematically.", "r²SCAN": -1.52, "PBEsol": -1.43, "RPBE": -1.38}], "agreement": {"margin": 0.05, "all methods": {"on_each_member's_sign": {"agree": 8, "disagree": 0}, "on_each_pair's_order": {"agree": 24, "disagree": 3, "too_close_to_tell": 1}}, "PBEsol against r²SCAN": {"on_each_member's_sign": {"agree": 8, "disagree": 0}, "on_each_pair's_order": {"agree": 24, "disagree": 3, "too_close_to_tell": 1}, "mean_difference": 0.0925, "mean_absolute_difference_as_percent_of_the_mean_size": 9.5, "mean_absolute_difference_in_changes_between_members_as_percent_of_their_mean_size": 19.6}, "RPBE against r²SCAN": {"on_each_member's_sign": {"agree": 8, "disagree": 0}, "on_each_pair's_order": {"agree": 27, "disagree": 0, "too_close_to_tell": 1}, "mean_difference": 0.236, "mean_absolute_difference_as_percent_of_the_mean_size": 11.4, "mean_absolute_difference_in_changes_between_members_as_percent_of_their_mean_size": 24.6}}}, {"quantity": "migration barrier in the easiest direction less the perfect crystal's, in eV", "methods_and_checks": ["r²SCAN forms and saddles in the DFT code, from a learned potential's search, with the other methods as single points on those structures, scaled to their own lattices. They're at 0 K, with one defect in a small periodic cell. Each migration barrier counts from the lowest state in its own cell, so a boundary that binds the mover can have a higher one than the crystal and still carry more. A migration barrier leaves out the cost of forming the defect. Antisites weren't sought beside a guest, while one of the host's own defects stands for any small group that was found with that atom less or more. Too few measurements could be compared to pass or fail our migration barriers in conducting compounds. The mean error of r²SCAN was 1.56 eV for 3 loosely measured activation energies of guests in films of TiN (205% of their size, with all of ours too high). Such measurements disagree widely, and a film may have open gaps between its grains. "], "members": [{"member": "H as an interstitial", "r²SCAN": 0.45, "PBEsol": 0.42, "RPBE": 0.4}, {"member": "B as an interstitial", "note": "For B as an interstitial, at the boundary: its route along [1-10] passes a form with an atom on another element's site, and such routes weren't sought systematically. For B as an interstitial, in the perfect crystal: its lowest form also has Ni of the clean cell over 0.7 Å from any site, as when the guest pushes an atom aside or takes its place. Its routes don't pass that form, so its barriers assume equilibrium between the forms, and leaving it may take more.", "r²SCAN": 1.69, "PBEsol": 1.58, "RPBE": 1.39}, {"member": "C as an interstitial", "note": "For C as an interstitial, at the boundary: its lowest form also has Si of the clean cell over 0.7 Å from any site, as when the guest pushes an atom aside or takes its place.", "r²SCAN": 0.22, "PBEsol": 0.41, "RPBE": 0.22}, {"member": "N as an interstitial", "note": "For N as an interstitial, at the boundary: its lowest form also has Si of the clean cell over 0.7 Å from any site, as when the guest pushes an atom aside or takes its place. Its routes don't pass that form, so its barriers assume equilibrium between the forms, and leaving it may take more.", "r²SCAN": 0.7, "PBEsol": 0.7, "RPBE": 0.68}, {"member": "O as an interstitial", "r²SCAN": 0.84, "PBEsol": 0.7, "RPBE": 0.82}, {"member": "F as an interstitial", "note": "For F as an interstitial, at the boundary: its lowest form also has Si of the clean cell over 0.7 Å from any site, as when the guest pushes an atom aside or takes its place. Its routes don't pass that form, so its barriers assume equilibrium between the forms, and leaving it may take more.", "r²SCAN": 0.08, "PBEsol": -0.18, "RPBE": 0.13}, {"member": "the Si interstitial", "note": "In the perfect crystal its lowest form is Si on Ni and what that has displaced, which in r²SCAN is 0.61 eV under the lowest listed one with no antisite. For the Si interstitial, in the perfect crystal: its lowest form has an atom on another element's site, and might come apart.", "r²SCAN": -0.08, "PBEsol": -0.19, "RPBE": -0.14}, {"member": "the Ni interstitial", "note": "For the Ni interstitial, in the perfect crystal: its route in any direction passes a form with an atom on another element's site, and such routes weren't sought systematically.", "r²SCAN": -0.98, "PBEsol": -0.92, "RPBE": -0.8}], "agreement": {"margin": 0.05, "all methods": {"on_each_member's_sign": {"agree": 7, "disagree": 1}, "on_each_pair's_order": {"agree": 25, "disagree": 0, "too_close_to_tell": 3}}, "PBEsol against r²SCAN": {"on_each_member's_sign": {"agree": 7, "disagree": 1}, "on_each_pair's_order": {"agree": 25, "disagree": 0, "too_close_to_tell": 3}, "mean_difference": -0.05, "mean_absolute_difference_as_percent_of_the_mean_size": 17.9, "mean_absolute_difference_in_changes_between_members_as_percent_of_their_mean_size": 18.0}, "RPBE against r²SCAN": {"on_each_member's_sign": {"agree": 8, "disagree": 0}, "on_each_pair's_order": {"agree": 28, "disagree": 0}, "mean_difference": -0.0275, "mean_absolute_difference_as_percent_of_the_mean_size": 13.5, "mean_absolute_difference_in_changes_between_members_as_percent_of_their_mean_size": 16.0}}}, {"quantity": "activation energy of that mover's dilute flux in the easiest direction less the perfect crystal's, in eV (with the segregation energy counted)", "methods_and_checks": ["r²SCAN forms and saddles in the DFT code, from a learned potential's search, with the other methods as single points on those structures, scaled to their own lattices. They're at 0 K, with one defect in a small periodic cell. Each migration barrier counts from the lowest state in its own cell, so a boundary that binds the mover can have a higher one than the crystal and still carry more. A migration barrier leaves out the cost of forming the defect. Antisites weren't sought beside a guest, while one of the host's own defects stands for any small group that was found with that atom less or more. Too few measurements could be compared to pass or fail our migration barriers in conducting compounds. The mean error of r²SCAN was 1.56 eV for 3 loosely measured activation energies of guests in films of TiN (205% of their size, with all of ours too high). Such measurements disagree widely, and a film may have open gaps between its grains. "], "members": [{"member": "H as an interstitial", "r²SCAN": -1.13, "PBEsol": -0.94, "RPBE": -0.98}, {"member": "B as an interstitial", "note": "For B as an interstitial, at the boundary: its route along [1-10] passes a form with an atom on another element's site, and such routes weren't sought systematically. For B as an interstitial, in the perfect crystal: its lowest form also has Ni of the clean cell over 0.7 Å from any site, as when the guest pushes an atom aside or takes its place. Its routes don't pass that form, so its barriers assume equilibrium between the forms, and leaving it may take more.", "r²SCAN": -1.7, "PBEsol": -1.66, "RPBE": -1.38}, {"member": "C as an interstitial", "note": "For C as an interstitial, at the boundary: its lowest form also has Si of the clean cell over 0.7 Å from any site, as when the guest pushes an atom aside or takes its place.", "r²SCAN": -1.13, "PBEsol": -1.13, "RPBE": -1.0}, {"member": "N as an interstitial", "note": "For N as an interstitial, at the boundary: its lowest form also has Si of the clean cell over 0.7 Å from any site, as when the guest pushes an atom aside or takes its place. Its routes don't pass that form, so its barriers assume equilibrium between the forms, and leaving it may take more.", "r²SCAN": -0.32, "PBEsol": -0.53, "RPBE": -0.3}, {"member": "O as an interstitial", "r²SCAN": -0.87, "PBEsol": -0.89, "RPBE": -0.88}, {"member": "F as an interstitial", "note": "For F as an interstitial, at the boundary: its lowest form also has Si of the clean cell over 0.7 Å from any site, as when the guest pushes an atom aside or takes its place. Its routes don't pass that form, so its barriers assume equilibrium between the forms, and leaving it may take more.", "r²SCAN": -2.02, "PBEsol": -2.02, "RPBE": -1.91}, {"member": "the Si interstitial", "note": "In the perfect crystal its lowest form is Si on Ni and what that has displaced, which in r²SCAN is 0.61 eV under the lowest listed one with no antisite. For the Si interstitial, in the perfect crystal: its lowest form has an atom on another element's site, and might come apart.", "r²SCAN": -4.06, "PBEsol": -3.85, "RPBE": -3.43}, {"member": "the Ni interstitial", "note": "For the Ni interstitial, in the perfect crystal: its route in any direction passes a form with an atom on another element's site, and such routes weren't sought systematically.", "r²SCAN": -2.5, "PBEsol": -2.35, "RPBE": -2.18}], "agreement": {"margin": 0.05, "all methods": {"on_each_member's_sign": {"agree": 8, "disagree": 0}, "on_each_pair's_order": {"agree": 26, "disagree": 0, "too_close_to_tell": 2}}, "PBEsol against r²SCAN": {"on_each_member's_sign": {"agree": 8, "disagree": 0}, "on_each_pair's_order": {"agree": 26, "disagree": 0, "too_close_to_tell": 2}, "mean_difference": 0.045, "mean_absolute_difference_as_percent_of_the_mean_size": 6.0, "mean_absolute_difference_in_changes_between_members_as_percent_of_their_mean_size": 11.9}, "RPBE against r²SCAN": {"on_each_member's_sign": {"agree": 8, "disagree": 0}, "on_each_pair's_order": {"agree": 27, "disagree": 0, "too_close_to_tell": 1}, "mean_difference": 0.209, "mean_absolute_difference_as_percent_of_the_mean_size": 12.3, "mean_absolute_difference_in_changes_between_members_as_percent_of_their_mean_size": 17.6}}}]}